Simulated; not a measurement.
{"material": "Fm-3m NdS(100) on Pm-3m KNiF₃(100)", "family": "metals on semiconductors and insulators", "design": {"substrate": "KNiF3", "film": "NdS", "fit": 1}, "method": "One abrupt interface between two stoichiometric slabs in vacuum, at 0 K, with the film strained to the substrate. Indices are on the axes of each space group's standard setting. Each crystal was relaxed beforehand in r²SCAN+rVV10 in VASP. The learned potential PET-MAD ranked its faces and endings, and with D3 chose the arrangement, and but for magnetic metals and some other magnets set the film's thinning and inner displacements and each slab's far face, which DFT holds as they are. r²SCAN+rVV10 in our DFT code (PAW, 480 eV, dipole correction) relaxed up to 6 Å on each side of the interface, and the same atoms of each slab alone, for up to three pairs of endings. The values are those of the pair with the highest work of separation less the cost of its two cuts, which is the potential's less what the bare slabs gain in DFT. Band edges are those of the unstrained bulk crystals in HSE06, plus any spin–orbit shift from r²SCAN in VASP, lined up by the atoms' potentials in each slab's middle, and followed to the interface along any field there.", "check_against_measurements": {"summary": "The barriers were compared with published measurements on 249 pairs, whatever face was measured and with a pair's two barriers related by its measured gap, and were 0.45 eV off for electrons and 0.53 for holes (root mean square), with the largest misses on wide gaps. Their differences between two substrates under one metal beat predicting none, though for electrons only narrowly without the gaps of over 5 eV, but those between two metals on one substrate didn't: they were 0.44 eV off against 0.38, though 70% of those measured at 0.2 eV or more had the right sign. The works were compared with those of 62 pairs, mostly from liquid drops on ceramics or glass and then raised by 28% (the median by which the solid metals' calculated surface energies exceed their liquids' measured surface tensions), and were 0.76 J/m² too high on average, most of all on nitrides, SiC and diamond, and their differences were worse than predicting none (1.04 against 0.54 J/m²). The dipole is unchecked. Where two metals' barriers were calculated to differ by 0.65 eV or more, the measured difference was typically a third of that, so a ranking of metals is the calculation's, and may not hold in real contacts. The 25 electron barriers that were calculated at 0.6 eV or less, with 1.5 eV or more for holes, were 0.5 eV too low on average. About a fifth of the library was added after this comparison: most of its magnets, ordered alloys and semimetals, every crystal of over 24 atoms, and those with Pr, Nd or a noble gas. Eleven electron barriers with those metals, seven of them Cr's, were then 0.77 eV off, or 0.43 without Cr on BN, which was 2.2 eV too low. Three more were stopped unfinished.", "properties": {"electron barrier": {"bar": "missed, with an error in a change of substrate of 0.63 eV, against a bar of 0.40 and 1.31 for predicting no change", "least_change_taken_as_resolved": "0.65 eV"}, "hole barrier": {"bar": "missed, with an error in a change of substrate of 0.80 eV, against a bar of 0.40 and 1.71 for predicting no change", "least_change_taken_as_resolved": "0.8 eV"}}, "failed": {"a barrier's change between two metals on one substrate": "an error of 0.44 eV, against a bar of 0.40 and 0.38 for predicting no change", "work of separation": "an error in a change of 1.04 J/m², against a bar of 0.45 and 0.54 for predicting no change"}}, "warnings": ["HSE06 can miss a magnet's gap by over 1 eV. It makes those of iron(III)'s and chromium(III)'s oxides too wide, and those of manganese(II)'s compounds too narrow.", "The 4f electrons of Nd are held in the core, as for a trivalent atom, by pslibrary's PAW files with an added f projector that was set by agreement with VASP.", "Nothing tests how far the two crystals would react in time, or whether this interface could be grown. Other faces, endings or oxygen contents can give very different values."], "caution": "Some of these results are doubtful; see the notes after them.", "substrate": {"formula": "KNiF3", "space_group": "Pm-3m", "lattice_lengths_A": [3.974, 3.974, 3.974], "face": "(100)", "cells_in_the_ending": 1, "outer_planes_before_relaxing": "Ni₂F₄, K₂F₂ at 2.0 Å", "on_the_relaxed_bare_face": "each element's outermost atom lies at a depth of 0.0 Å for F, 0.1 Å for Ni and 2.0 Å for K", "space_group_note": "The group is that without the spins. The cell was relaxed in a magnetic order of lower symmetry.", "hse06_gap_eV": 6.24, "r2scan_rvv10_gap_without_spin_orbit_coupling_eV": 3.26, "spin_orbit_coupling_included": false, "bare_ionisation_energy_eV": 7.9, "bare_electron_affinity_eV": 1.66}, "film": {"formula": "NdS", "space_group": "Fm-3m", "lattice_lengths_A": [5.735, 5.735, 5.735], "face": "(100)", "cells_in_the_ending": 1, "outer_planes_before_relaxing": "NdS, NdS at 2.9 Å", "on_the_relaxed_bare_face": "each element's outermost atom lies at a depth of 0.0 Å for S and 0.4 Å for Nd", "note": "The lattice lengths are the unstrained crystal's, and the bare levels the strained film's.", "bare_work_function_eV": 2.4}, "fit": "2 cells of NdS(100) on 1 of KNiF₃(100), with [010] along [011], in 31.6 Å² and 70 atoms; the film is strained by −2.0% and −2.0% in the plane and +0.5% along its normal", "values": {"electron_barrier_eV": 1.54, "hole_barrier_eV": 4.71, "work_of_separation_J_per_m2": 1.63, "shortest_distance_across_A": 2.36, "interface_dipole_eV": -0.79}, "standard_errors": {}, "definitions": {"electron_barrier_eV": "The substrate's conduction edge less the Fermi level.", "hole_barrier_eV": "The Fermi level less the substrate's valence edge.", "work_of_separation_J_per_m2": "The energy to part the interface into two relaxed slabs, with the film still strained.", "shortest_distance_across_A": "The shortest distance between an atom of the substrate and one of the film.", "interface_dipole_eV": "How far joining raises the film's levels against the substrate's, from where a common vacuum level puts them."}, "search": ["the learned potential PET-MAD, with D3's dispersion, relaxed 32 placings of 2 pairs of endings, and has a work of separation of 1.08 J/m² for this one", "KNiF₃ ends, before relaxing and in one cell of its face, in Ni₂F₄, K₂F₂ at 2.0 Å", "NdS ends, before relaxing and in one cell of its face, in NdS, NdS at 2.9 Å", "the potential has no spin, and was given Mg in place of Ni and La in place of Nd"], "other_endings": ["in the same DFT with KNiF₃ ending in K₂F₂, Ni₂F₄ at 2.0 Å, which ranks 0.85 J/m² behind: electron barrier 1.33 eV, hole barrier 4.91 eV, dipole +0.97 eV and work of separation 0.79 J/m², with a bare ionisation energy of 6.35 eV for KNiF₃ and Nd–F nearest across (its joined cell's furthest atom, of F, moved 0.28 Å; less sure, for a field in a slab)"], "bonding": "shortest distance across 2.36 Å (S–Ni, the film's atom first); contacts within 1.17 times their covalent radii and 0.7 Å of both atoms' shortest: S–Ni 6.3 per nm² at 2.36 Å, Nd–F 12.7 per nm² at 2.46–2.48 Å", "magnetism": ["bulk KNiF₃ is antiferromagnetic, with 1.7 µB on Ni, which came lowest from 4 collinear starts in VASP's r²SCAN before it was relaxed, by 38 meV for each magnetic atom; longer and non-collinear orders weren't tried, and the real crystal's may differ", "in our DFT code's spheres, which differ from VASP's, its magnetic atoms nearest the interface have 1.3 µB on Ni, against 1.7 µB on Ni at the bare face; inside the slab they have 1.7 µB on Ni", "KNiF₃'s cells are counted as magnetic ones, and its slab's moments needn't cancel", "with spins started as in the bulk, the joined cell has 0.0 µB, and its parts 0.0"], "moments_of_the_structures_atoms_bohr_magnetons": [0.0, 0.04, 0.0, -0.04, 1.67, -0.0, 0.0, -1.67, 0.0, -0.0, -0.0, 0.0, -0.0, -0.0, 1.67, -0.0, -0.0, -1.67, -0.0, -0.0, -0.0, 0.0, -0.0, -0.0, 1.67, 0.0, -0.0, -1.67, -0.0, 0.0, 0.0, -0.0, -0.0, 0.0, 1.67, 0.0, 0.0, -1.67, -0.0, -0.0, -0.0, -0.02, 0.0, 0.02, 1.31, -0.0, 0.0, -1.31, -0.0, 0.0, 0.0, -0.0, -0.0, 0.0, 0.0, -0.0, 0.0, 0.0, 0.0, -0.01, -0.0, 0.0, 0.0, -0.0, -0.0, 0.0, -0.0, -0.0, -0.0, 0.01], "structure": {"cell_A": [[5.62, 0.0, 0.0], [0.0, 5.62, 0.0], [0.0, 0.0, 46.08]], "symbols": "K F K F Ni F F Ni F F K F K F Ni F F Ni F F K F K F Ni F F Ni F F K F K F Ni F F Ni F F K F K F Ni F F Ni F F Nd S Nd S Nd S Nd S Nd S Nd S Nd S Nd S Nd S Nd S", "substrate_atoms": 50, "positions_from_the_learned_potential_A": [[0.0, 2.81, 6.95], [2.81, 2.81, 6.86], [2.81, 0.0, 6.95], [5.62, 0.0, 6.86], [2.81, 2.81, 8.83], [4.21, 1.4, 8.85], [4.21, 4.21, 8.85], [5.62, 0.0, 8.83], [1.4, 4.22, 8.85], [1.4, 1.41, 8.85], [2.81, 0.0, 10.83], [5.62, 0.0, 10.82], [5.62, 2.81, 10.84], [2.81, 2.81, 10.82], [0.0, 0.0, 12.8], [1.4, 4.22, 12.8], [1.4, 1.4, 12.8], [2.81, 2.81, 12.8], [4.22, 1.4, 12.8], [4.22, 4.22, 12.8], [0.0, 2.81, 14.78], [2.81, 2.81, 14.78], [2.81, 0.0, 14.78], [0.0, 0.0, 14.78], [2.81, 2.81, 16.77], [4.22, 1.4, 16.77], [4.22, 4.22, 16.77], [0.0, 0.0, 16.77], [1.4, 4.22, 16.77], [1.4, 1.4, 16.77], [2.81, 0.0, 18.76], [0.0, 0.0, 18.76], [5.62, 2.81, 18.76], [2.81, 2.81, 18.76], [0.0, 5.62, 20.7], [1.41, 4.22, 20.79], [1.4, 1.41, 20.79], [2.81, 2.81, 20.7], [4.21, 1.4, 20.79], [4.22, 4.21, 20.79], [0.0, 2.81, 22.63], [2.81, 2.81, 22.76], [2.81, 0.0, 22.63], [0.0, 5.62, 22.76], [2.81, 2.81, 24.69], [4.46, 1.64, 24.8], [3.99, 4.45, 24.8], [0.0, 5.62, 24.69], [1.17, 3.98, 24.8], [1.64, 1.18, 24.8], [0.01, 2.81, 38.93], [0.01, 0.0, 39.22], [0.01, 5.62, 36.1], [0.01, 2.81, 36.08], [0.01, 2.8, 33.13], [0.01, 5.61, 33.13], [0.01, 5.62, 30.2], [2.82, 5.62, 30.13], [0.01, 2.81, 27.17], [0.01, 5.62, 27.28], [2.82, 0.0, 38.93], [2.82, 2.81, 39.22], [2.82, 2.81, 36.1], [2.82, 5.62, 36.08], [2.82, 5.61, 33.13], [2.82, 2.8, 33.13], [2.82, 2.81, 30.2], [0.01, 2.81, 30.1], [2.82, 5.62, 27.23], [2.82, 2.81, 27.28]], "relaxed_positions_A": [[0.0, 2.81, 6.95], [2.81, 2.81, 6.86], [2.81, 0.0, 6.95], [5.62, 0.0, 6.86], [2.81, 2.81, 8.83], [4.21, 1.4, 8.85], [4.21, 4.21, 8.85], [5.62, 0.0, 8.83], [1.4, 4.22, 8.85], [1.4, 1.41, 8.85], [2.81, 0.0, 10.83], [5.62, 0.0, 10.82], [5.62, 2.81, 10.84], [2.81, 2.81, 10.82], [0.0, 0.0, 12.8], [1.4, 4.22, 12.8], [1.4, 1.4, 12.8], [2.81, 2.81, 12.8], [4.22, 1.4, 12.8], [4.22, 4.22, 12.8], [0.0, 2.81, 14.78], [2.81, 2.81, 14.78], [2.81, 0.0, 14.78], [0.0, 0.0, 14.78], [2.81, 2.81, 16.77], [4.22, 1.4, 16.77], [4.22, 4.22, 16.77], [0.0, 0.0, 16.77], [1.4, 4.22, 16.77], [1.4, 1.4, 16.77], [2.81, 0.0, 18.76], [0.0, 0.0, 18.76], [5.62, 2.81, 18.76], [2.81, 2.81, 18.76], [0.0, 5.62, 20.76], [1.41, 4.22, 20.75], [1.4, 1.41, 20.75], [2.81, 2.81, 20.76], [4.21, 1.4, 20.75], [4.22, 4.21, 20.75], [0.0, 2.81, 22.64], [2.81, 2.81, 22.77], [2.81, -0.0, 22.65], [0.0, 5.62, 22.77], [2.81, 2.81, 24.88], [4.65, 1.83, 24.9], [3.79, 4.63, 24.91], [0.0, 5.62, 24.88], [0.98, 3.79, 24.9], [1.83, 0.98, 24.91], [0.01, 2.82, 38.72], [0.01, 0.01, 39.01], [0.01, 5.62, 35.89], [0.0, 2.81, 35.87], [0.01, 2.81, 32.92], [0.01, 5.62, 32.92], [0.01, 5.62, 30.11], [2.82, 5.62, 29.94], [0.01, 2.81, 26.93], [0.01, 5.62, 27.24], [2.82, 0.01, 38.72], [2.82, 2.82, 39.01], [2.82, 2.81, 35.89], [2.81, 5.62, 35.87], [2.82, 5.62, 32.92], [2.82, 2.81, 32.92], [2.82, 2.81, 30.11], [0.01, 2.81, 29.93], [2.82, 5.62, 26.96], [2.82, 2.81, 27.24]], "largest_force_eV_per_A": 0.066}, "notes_on_the_results": {"known_limit": "Against measurements of liquid metals on crystals with a gap, this method's works of separation did worse than predicting no change. They are those of ideal, clean faces, and can be many times the measured ones, above all on diamond, SiC and nitrides. Our DFT code often warns that a k-mesh, which is shifted off Γ, lacks the crystal's symmetry. For 107 bulk crystals with that warning, the HSE06 gaps were within 0.1 eV of VASP's. Its effect on the slabs is untested. "}, "run_times": ["structure search with the learned potential PET-MAD and D3 (70 atoms): 213 s on 16 vCPUs (AMD EPYC).", "r²SCAN+rVV10 potentials and edges of a bulk crystal in our DFT code (10 atoms): 12 s on 16 vCPUs (Intel Xeon).", "HSE06 band edges of a bulk crystal in our DFT code (10 atoms): 20 s on 16 vCPUs (AMD EPYC).", "r²SCAN+rVV10 relaxation of a slab in our DFT code, 5 runs (20 to 70 atoms): 43 to 1,286 s each on 16 vCPUs (AMD EPYC).", "r²SCAN+rVV10 single point of a slab in our DFT code, 5 runs (20 to 70 atoms): 23 to 373 s each on 16 vCPUs (AMD EPYC)."]}